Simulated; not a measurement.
{"material": "Pm-3m NdCd(111) on Fm-3m HfO₂(111)", "family": "metals on semiconductors and insulators", "design": {"substrate": "HfO2 Fm-3m", "film": "NdCd", "fit": 1}, "method": "One abrupt interface between two stoichiometric slabs in vacuum, at 0 K, with the film strained to the substrate. Indices are on the axes of each space group's standard setting. Each crystal was relaxed beforehand in r²SCAN+rVV10 in VASP. The learned potential PET-MAD ranked its faces and endings, and with D3 chose the arrangement, and but for magnetic metals and some other magnets set the film's thinning and inner displacements and each slab's far face, which DFT holds as they are. r²SCAN+rVV10 in our DFT code (PAW, 480 eV, dipole correction) relaxed up to 6 Å on each side of the interface, and the same atoms of each slab alone, for up to three pairs of endings. The values are those of the pair with the highest work of separation less the cost of its two cuts, which is the potential's less what the bare slabs gain in DFT. Band edges are those of the unstrained bulk crystals in HSE06, plus any spin–orbit shift from r²SCAN in VASP, lined up by the atoms' potentials in each slab's middle, and followed to the interface along any field there.", "check_against_measurements": {"summary": "The barriers were compared with published measurements on 249 pairs, whatever face was measured and with a pair's two barriers related by its measured gap, and were 0.45 eV off for electrons and 0.53 for holes (root mean square), with the largest misses on wide gaps. Their differences between two substrates under one metal beat predicting none, though for electrons only narrowly without the gaps of over 5 eV, but those between two metals on one substrate didn't: they were 0.44 eV off against 0.38, though 70% of those measured at 0.2 eV or more had the right sign. The works were compared with those of 62 pairs, mostly from liquid drops on ceramics or glass and then raised by 28% (the median by which the solid metals' calculated surface energies exceed their liquids' measured surface tensions), and were 0.76 J/m² too high on average, most of all on nitrides, SiC and diamond, and their differences were worse than predicting none (1.04 against 0.54 J/m²). The dipole is unchecked. Where two metals' barriers were calculated to differ by 0.65 eV or more, the measured difference was typically a third of that, so a ranking of metals is the calculation's, and may not hold in real contacts. The 25 electron barriers that were calculated at 0.6 eV or less, with 1.5 eV or more for holes, were 0.5 eV too low on average. About a fifth of the library was added after this comparison: most of its magnets, ordered alloys and semimetals, every crystal of over 24 atoms, and those with Pr, Nd or a noble gas. Eleven electron barriers with those metals, seven of them Cr's, were then 0.77 eV off, or 0.43 without Cr on BN, which was 2.2 eV too low. Three more were stopped unfinished.", "properties": {"electron barrier": {"bar": "missed, with an error in a change of substrate of 0.63 eV, against a bar of 0.40 and 1.31 for predicting no change", "least_change_taken_as_resolved": "0.65 eV"}, "hole barrier": {"bar": "missed, with an error in a change of substrate of 0.80 eV, against a bar of 0.40 and 1.71 for predicting no change", "least_change_taken_as_resolved": "0.8 eV"}}, "failed": {"a barrier's change between two metals on one substrate": "an error of 0.44 eV, against a bar of 0.40 and 0.38 for predicting no change", "work of separation": "an error in a change of 1.04 J/m², against a bar of 0.45 and 0.54 for predicting no change"}}, "known_limit": "Against measurements of liquid metals on crystals with a gap, this method's works of separation did worse than predicting no change. They are those of ideal, clean faces, and can be many times the measured ones, above all on diamond, SiC and nitrides. Our DFT code often warns that a k-mesh, which is shifted off Γ, lacks the crystal's symmetry. For 107 bulk crystals with that warning, the HSE06 gaps were within 0.1 eV of VASP's. Its effect on the slabs is untested.", "warnings": ["The 4f electrons of Nd are held in the core, as for a trivalent atom, by pslibrary's PAW files with an added f projector that was set by agreement with VASP.", "Nothing tests how far the two crystals would react in time, or whether this interface could be grown. Other faces, endings or oxygen contents can give very different values."], "substrate": {"formula": "HfO2", "space_group": "Fm-3m", "lattice_lengths_A": [5.038, 5.038, 5.038], "face": "(111)", "cells_in_the_ending": 1, "outer_planes_before_relaxing": "O, Hf at 0.7 Å, O at 1.5 Å, O at 2.9 Å", "on_the_relaxed_bare_face": "each element's outermost atom lies at a depth of 0.0 Å for O and 0.8 Å for Hf", "hse06_gap_eV": 5.43, "r2scan_rvv10_gap_without_spin_orbit_coupling_eV": 4.29, "spin_orbit_coupling_included": true, "bare_ionisation_energy_eV": 7.87, "bare_electron_affinity_eV": 2.43}, "film": {"formula": "NdCd", "space_group": "Pm-3m", "lattice_lengths_A": [3.823, 3.823, 3.823], "face": "(111)", "cells_in_the_ending": 1, "outer_planes_before_relaxing": "Cd, Nd at 1.1 Å, Cd at 2.2 Å", "on_the_relaxed_bare_face": "each element's outermost atom lies at a depth of 0.0 Å for Cd and 0.9 Å for Nd", "note": "The lattice lengths are the unstrained crystal's, and the bare levels the strained film's.", "bare_work_function_eV": 3.71}, "fit": "3 cells of NdCd(111) on 7 of HfO₂(111), with [11-2] along [2-31], in 76.9 Å² and 183 atoms; the film is strained by +0.7% and +0.7% in the plane and −0.4% along its normal", "values": {"electron_barrier_eV": 0.67, "hole_barrier_eV": 4.76, "work_of_separation_J_per_m2": 1.03, "shortest_distance_across_A": 2.32, "interface_dipole_eV": 0.6}, "standard_errors": {}, "definitions": {"electron_barrier_eV": "The substrate's conduction edge less the Fermi level.", "hole_barrier_eV": "The Fermi level less the substrate's valence edge.", "work_of_separation_J_per_m2": "The energy to part the interface into two relaxed slabs, with the film still strained.", "shortest_distance_across_A": "The shortest distance between an atom of the substrate and one of the film.", "interface_dipole_eV": "How far joining raises the film's levels against the substrate's, from where a common vacuum level puts them."}, "search": ["the learned potential PET-MAD, with D3's dispersion, relaxed 32 placings of 2 pairs of endings, and has a work of separation of 1.44 J/m² for this one", "HfO₂ ends, before relaxing and in one cell of its face, in O, Hf at 0.7 Å, O at 1.5 Å, O at 2.9 Å", "NdCd ends, before relaxing and in one cell of its face, in Cd, Nd at 1.1 Å, Cd at 2.2 Å", "the potential has no spin, and was given La in place of Nd"], "other_endings": ["in the same DFT with NdCd ending in Nd, Cd at 1.1 Å, Nd at 2.2 Å, which ranks 0.13 J/m² behind: electron barrier 0.35 eV, hole barrier 5.08 eV, dipole −0.20 eV and work of separation 0.85 J/m², with a bare work function of 2.58 eV for NdCd and Nd–O nearest across (its joined cell's furthest atom, of O, moved 0.75 Å; less sure, for charge in r²SCAN's own bands)"], "bonding": "shortest distance across 2.32 Å (Nd–O, the film's atom first); contacts within 1.17 times their covalent radii and 0.7 Å of both atoms' shortest: Nd–O 3.9 per nm² at 2.32 Å, Cd–O 3.9 per nm² at 2.41–2.42 Å", "structure": {"cell_A": [[-1.781, 9.255, 0.0], [-7.125, -6.17, 0.0], [0.0, 0.0, 48.0]], "symbols": "O Hf O O Hf O O Hf O O Hf O O Hf O O Hf O O Hf O O Hf O O Hf O O Hf O O Hf O O Hf O O Hf O O Hf O O Hf O O Hf O O Hf O O Hf O O Hf O O Hf O O Hf O O Hf O O Hf O O Hf O O Hf O O Hf O O Hf O O Hf O O Hf O O Hf O O Hf O O Hf O O Hf O O Hf O O Hf O O Hf O O Hf O O Hf O O Hf O O Hf O O Hf O O Hf O O Hf O O Hf O O Hf O O Hf O O Hf O O Hf O O Hf O Nd Cd Nd Cd Nd Cd Nd Cd Nd Cd Nd Cd Nd Cd Nd Cd Nd Cd Nd Cd Nd Cd Nd Cd Nd Cd Nd Cd Nd Cd Nd Cd Nd Cd Nd Cd", "substrate_atoms": 147, "positions_from_the_learned_potential_A": [[-5.34, -1.03, 7.32], [-5.35, -3.09, 8.11], [-3.56, -2.06, 8.85], [-5.34, -3.09, 10.25], [-3.57, -2.06, 10.99], [-5.34, -1.03, 11.72], [-3.56, -2.06, 13.19], [-5.34, -1.03, 13.91], [-5.34, -3.09, 14.64], [-5.34, -1.03, 16.09], [-5.34, -3.09, 16.82], [-3.56, -2.06, 17.55], [-5.34, -3.09, 19.0], [-3.56, -2.06, 19.73], [-5.34, -1.03, 20.46], [-3.53, -2.08, 22.01], [-5.34, -1.04, 22.59], [-5.3, -3.19, 23.47], [-5.35, -1.06, 24.74], [-5.26, -3.13, 25.56], [-3.54, -1.94, 26.33], [-7.12, 2.06, 7.32], [-7.13, -0.01, 8.11], [-5.34, 1.03, 8.85], [-7.12, -0.0, 10.25], [-5.35, 1.03, 10.99], [-7.12, 2.06, 11.72], [-5.34, 1.03, 13.19], [-7.12, 2.06, 13.91], [-7.12, 0.0, 14.64], [-7.12, 2.06, 16.09], [-7.12, 0.0, 16.82], [-5.34, 1.03, 17.55], [-7.12, 0.0, 19.0], [-5.34, 1.03, 19.73], [-7.12, 2.06, 20.46], [-5.38, 1.02, 22.01], [-7.16, 2.07, 22.62], [-7.25, -0.1, 23.48], [-7.23, 1.9, 25.0], [-6.97, -0.13, 25.57], [-5.25, 0.95, 26.33], [-3.56, 2.06, 7.32], [-3.57, -0.01, 8.11], [-1.78, 1.03, 8.85], [-3.56, -0.0, 10.25], [-1.79, 1.03, 10.99], [-3.56, 2.06, 11.72], [-1.78, 1.03, 13.19], [-3.56, 2.06, 13.91], [-3.56, 0.0, 14.64], [-3.56, 2.06, 16.09], [-3.56, 0.0, 16.82], [-1.78, 1.03, 17.55], [-3.56, 0.0, 19.0], [-1.78, 1.03, 19.73], [-3.56, 2.06, 20.46], [-1.77, 1.07, 22.02], [-3.58, 2.06, 22.59], [-3.56, -0.0, 23.37], [-3.59, 2.08, 24.74], [-3.56, 0.0, 25.45], [-1.89, 0.99, 26.33], [-5.34, 5.14, 7.32], [-5.35, 3.08, 8.11], [-3.56, 4.11, 8.85], [-5.34, 3.08, 10.25], [-3.57, 4.11, 10.99], [-5.34, 5.14, 11.72], [-3.56, 4.11, 13.19], [-5.34, 5.14, 13.91], [-5.34, 3.09, 14.64], [-5.34, 5.14, 16.09], [-5.34, 3.09, 16.82], [-3.56, 4.11, 17.55], [-5.34, 3.09, 19.0], [-3.56, 4.11, 19.73], [-5.34, 5.14, 20.46], [-3.6, 4.09, 21.95], [-5.34, 5.11, 22.62], [-5.46, 3.1, 23.47], [-5.15, 5.13, 25.01], [-5.43, 3.04, 25.56], [-3.75, 3.58, 26.76], [-7.12, -4.11, 7.32], [-1.78, 9.25, 8.11], [-7.12, 4.11, 8.85], [-1.78, 9.25, 10.25], [-7.13, 4.11, 10.99], [-7.12, -4.12, 11.72], [-7.12, 4.11, 13.19], [-7.12, -4.11, 13.91], [-0.0, 0.0, 14.64], [-7.12, -4.11, 16.09], [-0.0, 0.0, 16.82], [-7.12, 4.11, 17.55], [-0.0, 0.0, 19.0], [-7.12, 4.11, 19.73], [-7.12, -4.11, 20.46], [-7.12, 4.12, 21.93], [-7.1, -4.09, 22.62], [-7.05, -6.08, 23.47], [-7.2, -3.95, 24.99], [-7.13, -6.07, 25.55], [-7.12, 4.12, 26.3], [-1.78, 5.14, 7.32], [-1.78, 3.08, 8.11], [-7.12, -2.06, 8.85], [-1.78, 3.08, 10.25], [-7.13, -2.06, 10.99], [-1.78, 5.14, 11.72], [-7.12, -2.06, 13.19], [-1.78, 5.14, 13.91], [-1.78, 3.09, 14.64], [-1.78, 5.14, 16.09], [-1.78, 3.09, 16.82], [-7.12, -2.06, 17.55], [-1.78, 3.09, 19.0], [-7.12, -2.06, 19.73], [-1.78, 5.14, 20.46], [-7.08, -2.08, 21.94], [-1.78, 5.14, 22.52], [-1.8, 3.25, 23.48], [-1.78, 5.15, 25.53], [-1.97, 3.01, 25.57], [-6.58, -1.96, 26.75], [-1.78, -1.03, 7.32], [-3.57, 6.16, 8.11], [-1.78, 7.2, 8.85], [-3.56, 6.17, 10.25], [-1.79, 7.2, 10.99], [-1.78, -1.03, 11.72], [-1.78, 7.2, 13.19], [-1.78, -1.03, 13.91], [-3.56, 6.17, 14.64], [-1.78, -1.03, 16.09], [-3.56, 6.17, 16.82], [-1.78, 7.2, 17.55], [-3.56, 6.17, 19.0], [-1.78, 7.2, 19.73], [-1.78, -1.03, 20.46], [-1.78, 7.25, 21.94], [-1.77, -1.02, 22.6], [-3.42, 6.11, 23.48], [-1.74, -1.01, 24.74], [-3.53, 6.38, 25.57], [-2.15, 7.64, 26.76], [-1.77, 5.12, 40.68], [-5.93, -2.08, 39.64], [-1.18, 2.04, 38.55], [-1.77, 5.13, 37.45], [-5.93, -2.07, 36.27], [-1.18, 2.04, 35.11], [-1.77, 5.13, 34.01], [-6.06, -2.03, 32.72], [-1.14, 1.85, 31.73], [-1.77, 5.13, 30.97], [-6.62, -2.18, 29.06], [-1.61, 1.38, 28.72], [-3.55, -0.02, 40.68], [-2.36, 8.21, 39.64], [-4.74, 6.15, 38.55], [-3.55, -0.01, 37.45], [-2.37, 8.21, 36.27], [-4.74, 6.16, 35.11], [-3.55, -0.01, 34.01], [-2.33, 8.09, 32.72], [-4.93, 6.22, 31.72], [-3.55, -0.01, 30.48], [-1.92, 7.68, 29.06], [-3.33, -2.39, 28.72], [-7.12, 4.09, 40.68], [-4.15, 3.06, 39.64], [-6.52, 1.01, 38.55], [-7.12, 4.1, 37.45], [-4.15, 3.07, 36.27], [-6.52, 1.02, 35.11], [-7.12, 4.1, 34.01], [-4.05, 3.17, 32.73], [-6.36, 1.15, 31.73], [-7.12, 4.1, 30.36], [-3.9, 3.74, 29.06], [-5.73, 0.99, 28.73]], "relaxed_positions_A": [[-5.34, -1.03, 7.32], [-5.35, -3.09, 8.11], [-3.56, -2.06, 8.85], [-5.34, -3.09, 10.25], [-3.57, -2.06, 10.99], [-5.34, -1.03, 11.72], [-3.56, -2.06, 13.19], [-5.34, -1.03, 13.91], [-5.34, -3.09, 14.64], [-5.34, -1.03, 16.09], [-5.34, -3.09, 16.82], [-3.56, -2.06, 17.55], [-5.34, -3.09, 19.0], [-3.56, -2.06, 19.73], [-5.34, -1.03, 20.46], [-3.55, -2.08, 21.97], [-5.37, -1.01, 22.64], [-5.29, -3.19, 23.47], [-5.4, -1.04, 24.71], [-5.27, -3.13, 25.58], [-3.59, -1.91, 26.25], [-7.12, 2.06, 7.32], [-7.13, -0.01, 8.11], [-5.34, 1.03, 8.85], [-7.12, -0.0, 10.25], [-5.35, 1.03, 10.99], [-7.12, 2.06, 11.72], [-5.34, 1.03, 13.19], [-7.12, 2.06, 13.91], [-7.12, 0.0, 14.64], [-7.12, 2.06, 16.09], [-7.12, 0.0, 16.82], [-5.34, 1.03, 17.55], [-7.12, 0.0, 19.0], [-5.34, 1.03, 19.73], [-7.12, 2.06, 20.46], [-5.37, 1.03, 21.97], [-7.16, 2.05, 22.71], [-7.25, -0.07, 23.4], [-7.24, 1.88, 24.95], [-6.97, -0.14, 25.7], [-5.21, 0.98, 26.25], [-3.56, 2.06, 7.32], [-3.57, -0.01, 8.11], [-1.78, 1.03, 8.85], [-3.56, -0.0, 10.25], [-1.79, 1.03, 10.99], [-3.56, 2.06, 11.72], [-1.78, 1.03, 13.19], [-3.56, 2.06, 13.91], [-3.56, 0.0, 14.64], [-3.56, 2.06, 16.09], [-3.56, 0.0, 16.82], [-1.78, 1.03, 17.55], [-3.56, 0.0, 19.0], [-1.78, 1.03, 19.73], [-3.56, 2.06, 20.46], [-1.77, 1.05, 21.97], [-3.53, 2.07, 22.64], [-3.56, -0.0, 23.37], [-3.55, 2.11, 24.71], [-3.56, -0.0, 25.45], [-1.89, 0.94, 26.25], [-5.34, 5.14, 7.32], [-5.35, 3.08, 8.11], [-3.56, 4.11, 8.85], [-5.34, 3.08, 10.25], [-3.57, 4.11, 10.99], [-5.34, 5.14, 11.72], [-3.56, 4.11, 13.19], [-5.34, 5.14, 13.91], [-5.34, 3.09, 14.64], [-5.34, 5.14, 16.09], [-5.34, 3.09, 16.82], [-3.56, 4.11, 17.55], [-5.34, 3.09, 19.0], [-3.56, 4.11, 19.73], [-5.34, 5.14, 20.46], [-3.62, 4.07, 21.9], [-5.32, 5.11, 22.71], [-5.46, 3.09, 23.47], [-5.13, 5.13, 24.95], [-5.42, 3.04, 25.59], [-3.76, 3.56, 26.71], [-7.12, -4.11, 7.32], [-1.78, 9.25, 8.11], [-7.12, 4.11, 8.85], [-1.78, 9.25, 10.25], [-7.13, 4.11, 10.99], [-7.12, -4.12, 11.72], [-7.12, 4.11, 13.19], [-7.12, -4.11, 13.91], [0.0, 0.0, 14.64], [-7.12, -4.11, 16.09], [0.0, 0.0, 16.82], [-7.12, 4.11, 17.55], [0.0, 0.0, 19.0], [-7.12, 4.11, 19.73], [-7.12, -4.11, 20.46], [-7.13, 4.11, 21.9], [-7.11, -4.08, 22.71], [-7.06, -6.07, 23.47], [-7.22, -3.92, 24.95], [-7.13, -6.08, 25.58], [-7.13, 4.11, 26.17], [-1.78, 5.14, 7.32], [-1.78, 3.08, 8.11], [-7.12, -2.06, 8.85], [-1.78, 3.08, 10.25], [-7.13, -2.06, 10.99], [-1.78, 5.14, 11.72], [-7.12, -2.06, 13.19], [-1.78, 5.14, 13.91], [-1.78, 3.09, 14.64], [-1.78, 5.14, 16.09], [-1.78, 3.09, 16.82], [-7.12, -2.06, 17.55], [-1.78, 3.09, 19.0], [-7.12, -2.06, 19.73], [-1.78, 5.14, 20.46], [-7.06, -2.09, 21.9], [-1.78, 5.14, 22.58], [-1.78, 3.23, 23.4], [-1.78, 5.14, 25.44], [-1.98, 3.02, 25.69], [-6.54, -1.95, 26.72], [-1.78, -1.03, 7.32], [-3.57, 6.16, 8.11], [-1.78, 7.2, 8.85], [-3.56, 6.17, 10.25], [-1.79, 7.2, 10.99], [-1.78, -1.03, 11.72], [-1.78, 7.2, 13.19], [-1.78, -1.03, 13.91], [-3.56, 6.17, 14.64], [-1.78, -1.03, 16.09], [-3.56, 6.17, 16.82], [-1.78, 7.2, 17.55], [-3.56, 6.17, 19.0], [-1.78, 7.2, 19.73], [-1.78, -1.03, 20.46], [-1.79, 7.27, 21.9], [-1.78, -1.06, 22.64], [-3.44, 6.1, 23.4], [-1.74, -1.07, 24.71], [-3.52, 6.37, 25.71], [-2.16, 7.65, 26.72], [-1.77, 5.13, 40.35], [-5.92, -2.07, 39.31], [-1.17, 2.05, 38.22], [-1.77, 5.14, 37.11], [-5.93, -2.06, 35.93], [-1.17, 2.05, 34.77], [-1.77, 5.14, 33.68], [-6.07, -2.03, 32.55], [-1.15, 1.82, 31.49], [-1.77, 5.13, 30.75], [-6.45, -2.01, 29.04], [-1.32, 1.56, 28.51], [-3.55, -0.01, 40.35], [-2.36, 8.22, 39.31], [-4.74, 6.16, 38.22], [-3.55, -0.0, 37.11], [-2.36, 8.22, 35.93], [-4.74, 6.17, 34.77], [-3.55, -0.0, 33.68], [-2.32, 8.09, 32.56], [-4.97, 6.26, 31.48], [-3.56, 0.0, 29.98], [-2.14, 7.74, 29.03], [-3.32, -2.73, 28.51], [-7.11, 4.1, 40.35], [-4.14, 3.08, 39.31], [-6.52, 1.02, 38.22], [-7.11, 4.11, 37.11], [-4.15, 3.08, 35.93], [-6.52, 1.03, 34.77], [-7.11, 4.11, 33.68], [-4.05, 3.2, 32.55], [-6.34, 1.18, 31.49], [-7.12, 4.11, 30.0], [-3.85, 3.52, 29.03], [-6.04, 1.17, 28.51]], "largest_force_eV_per_A": 0.052}, "run_times": ["structure search with the learned potential PET-MAD and D3 (183 atoms): 459 s on 16 vCPUs (AMD EPYC).", "r²SCAN+rVV10 potentials and edges of a bulk crystal in our DFT code (3 atoms): 7 s on 16 vCPUs (Intel Xeon).", "HSE06 band edges of a bulk crystal in our DFT code (3 atoms): 8 s on 16 vCPUs (Intel Xeon).", "r²SCAN+rVV10 relaxation of a slab in our DFT code, 5 runs (36 to 183 atoms): 76 to 2,599 s each on 16 vCPUs (AMD EPYC, Intel Xeon).", "r²SCAN+rVV10 single point of a slab in our DFT code, 2 runs (183 atoms): 400 to 471 s each on 60 vCPUs (AMD EPYC, Intel Xeon).", "r²SCAN+rVV10 single point of a slab in our DFT code, 3 runs (36 to 147 atoms): 62 to 133 s each on 16 vCPUs (AMD EPYC, Intel Xeon)."]}